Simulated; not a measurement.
{"material": "P6₃22 BaAl₂O₄(0001) on P6₃/mmc WSe₂(0001)", "family": "junctions of semiconductors and insulators", "design": {"substrate": "WSe2", "film": "BaAl2O4", "fit": 1}, "method": "One abrupt interface between two stoichiometric slabs in vacuum, at 0 K, with the film strained to the substrate. Indices are on the axes of each space group's standard setting. Each crystal was relaxed beforehand in r²SCAN+rVV10 in VASP. The learned potential PET-MAD ranked its faces and endings, and with D3 chose the arrangement, and but for magnetic metals and some other magnets set the film's thinning and inner displacements and each slab's far face, which DFT holds as they are. r²SCAN+rVV10 in our DFT code (PAW, 480 eV, dipole correction) relaxed up to 6 Å on each side of the interface, and the same atoms of each slab alone, for up to three pairs of endings. The values are those of the pair with the highest work of separation less the cost of its two cuts, which is the potential's less what the bare slabs gain in DFT. Band edges are those of the unstrained bulk crystals in HSE06, plus any spin–orbit shift from r²SCAN in VASP, lined up by the atoms' potentials in each slab's middle, and followed to the interface along any field there.", "check_against_measurements": {"summary": "The valence offsets were compared with published measurements on 103 pairs, whatever face was measured, and the conduction offsets on 40, many of them derived from measured gaps. They were 0.91 and 0.93 eV off (root mean square). Half of the valence offsets were within 0.38 eV, but 19 missed by over 1 eV, and the worst by 3.9 eV. Sorted afterwards, those with a face that is said to be made neutral by a partly filled plane, or with a warning of a field, did no better than predicting no change, and those with a gap of over 6 eV were about 1.2 eV off. The work and the dipole are unchecked. About a fifth of the library was added after this comparison: most of its magnets, ordered alloys and semimetals, every crystal of over 24 atoms, and those with Pr, Nd or a noble gas.", "properties": {"valence offset": {"bar": "missed, with a mean error in a change of 0.92 eV, against a bar of 0.35 and 1.76 for predicting no change", "least_change_taken_as_resolved": "0.95 eV"}, "conduction offset": {"bar": "missed, with a mean error in a change of 0.70 eV, against a bar of 0.35 and 1.42 for predicting no change", "least_change_taken_as_resolved": "0.95 eV"}}}, "warnings": ["Nothing tests how far the two crystals would react in time, or whether this interface could be grown. Other faces, endings or oxygen contents can give very different values."], "substrate": {"formula": "WSe2", "space_group": "P6_3/mmc", "lattice_lengths_A": [3.299, 3.299, 13.083], "face": "(0001)", "cells_in_the_ending": 1, "outer_planes_before_relaxing": "Se, W at 1.7 Å", "on_the_relaxed_bare_face": "each element's outermost atom lies at a depth of 0.0 Å for Se and 1.7 Å for W", "hse06_gap_eV": 1.42, "r2scan_rvv10_gap_without_spin_orbit_coupling_eV": 1.12, "spin_orbit_coupling_included": true, "bare_ionisation_energy_eV": 5.12, "bare_electron_affinity_eV": 3.7}, "film": {"formula": "BaAl2O4", "space_group": "P6_322", "lattice_lengths_A": [5.183, 5.183, 8.867], "face": "(0001)", "cells_in_the_ending": 1, "outer_planes_before_relaxing": "Al, O₃ at 0.5 Å, Al at 1.0 Å, BaO at 2.7 Å", "on_the_relaxed_bare_face": "each element's outermost atom lies at a depth of 0.0 Å for Al, 0.2 Å for O and 2.5 Å for Ba", "note": "The lattice lengths are the unstrained crystal's, and the bare levels the strained film's.", "hse06_gap_eV": 5.63, "r2scan_rvv10_gap_without_spin_orbit_coupling_eV": 4.43, "spin_orbit_coupling_included": true, "bare_ionisation_energy_eV": 7.02, "bare_electron_affinity_eV": 1.38}, "fit": "3 cells of BaAl₂O₄(0001) on 7 of WSe₂(0001), with [1-100] along [5-4-10], in 66.0 Å² and 189 atoms; the film is strained by −2.8% and −2.8% in the plane and +1.5% along its normal", "values": {"valence_offset_eV": -1.45, "conduction_offset_eV": 2.77, "work_of_separation_J_per_m2": 0.43, "shortest_distance_across_A": 2.93, "interface_dipole_eV": 0.45, "alignment": "straddling (type I), with the lower conduction edge in WSe₂ and the higher valence edge in WSe₂"}, "standard_errors": {}, "definitions": {"valence_offset_eV": "The film's valence edge less the substrate's.", "conduction_offset_eV": "The film's conduction edge less the substrate's.", "work_of_separation_J_per_m2": "The energy to part the interface into two relaxed slabs, with the film still strained.", "shortest_distance_across_A": "The shortest distance between an atom of the substrate and one of the film.", "interface_dipole_eV": "How far joining raises the film's levels against the substrate's, from where a common vacuum level puts them."}, "search": ["the learned potential PET-MAD, with D3's dispersion, relaxed 64 placings of 2 pairs of endings, and has a work of separation of 0.55 J/m² for this one", "WSe₂ ends, before relaxing and in one cell of its face, in Se, W at 1.7 Å", "BaAl₂O₄ ends, before relaxing and in one cell of its face, in Al, O₃ at 0.5 Å, Al at 1.0 Å, BaO at 2.7 Å", "BaAl₂O₄ is chiral, and the search may have laid it in either hand"], "other_endings": ["in the same DFT with BaAl₂O₄ ending in BaO, Al at 1.7 Å, O₃ at 2.2 Å, Al at 2.7 Å, which ranks 0.11 J/m² behind: valence offset −1.08 eV, conduction offset +3.14 eV, dipole −0.33 eV and work of separation 0.31 J/m², with a bare ionisation energy of 5.87 eV for BaAl₂O₄ and O–Se nearest across (its joined cell's furthest atom, of Ba, moved 0.18 Å)"], "bonding": "shortest distance across 2.93 Å (Al–Se, the film's atom first); contacts within 1.17 times their covalent radii and 0.7 Å of both atoms' shortest: none", "structure": {"cell_A": [[-1.65, 8.572, 0.0], [-6.599, -5.715, 0.0], [0.0, 0.0, 60.48]], "symbols": "Se W Se Se W Se Se W Se Se W Se Se W Se Se W Se Se W Se Se W Se Se W Se Se W Se Se W Se Se W Se Se W Se Se W Se Se W Se Se W Se Se W Se Se W Se Se W Se Se W Se Se W Se Se W Se Se W Se Se W Se Se W Se Se W Se Se W Se Se W Se Ba O Al O O O Al Ba O Al O O O Al Ba O Al O O O Al Ba O Al O O O Al Ba O Al O O O Al Ba O Al O O O Al Ba O Al O O O Al Ba O Al O O O Al Ba O Al O O O Al Ba O Al O O O Al Ba O Al O O O Al Ba O Al O O O Al Ba O Al O O O Al Ba O Al O O O Al Ba O Al O O O Al", "substrate_atoms": 84, "positions_from_the_learned_potential_A": [[-3.29, -1.91, 7.01], [-4.95, -0.96, 8.67], [-3.3, -1.91, 10.33], [-4.95, -0.95, 13.65], [-3.3, -1.9, 15.31], [-4.95, -0.95, 16.98], [-3.3, -1.9, 20.19], [-4.95, -0.95, 21.86], [-3.3, -1.9, 23.52], [-4.96, -0.94, 26.84], [-3.3, -1.87, 28.51], [-4.97, -0.9, 30.15], [-4.94, 0.95, 7.01], [-6.59, 1.9, 8.67], [-4.95, 0.95, 10.33], [-6.6, 1.9, 13.65], [-4.95, 0.95, 15.31], [-6.6, 1.9, 16.98], [-4.95, 0.95, 20.19], [-6.6, 1.9, 21.86], [-4.95, 0.95, 23.52], [-6.61, 1.94, 26.83], [-4.96, 0.99, 28.48], [-6.6, 1.91, 30.16], [-1.64, 0.95, 7.01], [-3.3, 1.9, 8.67], [-1.65, 0.95, 10.33], [-3.3, 1.9, 13.65], [-1.65, 0.95, 15.31], [-3.3, 1.9, 16.98], [-1.65, 0.95, 20.19], [-3.3, 1.9, 21.86], [-1.65, 0.95, 23.52], [-3.3, 1.93, 26.81], [-1.66, 0.96, 28.48], [-3.3, 1.93, 30.13], [-3.29, 3.8, 7.01], [-4.95, 4.76, 8.67], [-3.3, 3.8, 10.33], [-4.95, 4.76, 13.65], [-3.3, 3.81, 15.31], [-4.95, 4.76, 16.98], [-3.3, 3.81, 20.19], [-4.95, 4.76, 21.86], [-3.3, 3.81, 23.52], [-4.95, 4.79, 26.84], [-3.29, 3.83, 28.48], [-4.92, 4.78, 30.15], [-6.59, 3.8, 7.01], [-6.59, -3.82, 8.67], [-6.59, 3.8, 10.33], [-6.6, -3.81, 13.65], [-6.6, 3.81, 15.31], [-6.6, -3.81, 16.98], [-6.6, 3.81, 20.19], [-6.6, -3.81, 21.86], [-6.6, 3.81, 23.52], [-6.59, -3.79, 26.85], [-6.59, 3.82, 28.51], [-6.62, -3.82, 30.15], [-6.59, -1.91, 7.01], [-1.65, 4.76, 8.67], [-6.59, -1.91, 10.33], [-1.65, 4.76, 13.65], [-6.6, -1.9, 15.31], [-1.65, 4.76, 16.98], [-6.6, -1.9, 20.19], [-1.65, 4.76, 21.86], [-6.6, -1.9, 23.52], [-1.64, 4.78, 26.83], [-6.61, -1.89, 28.51], [-1.66, 4.78, 30.16], [-1.64, 6.66, 7.01], [-1.65, -0.96, 8.67], [-1.65, 6.66, 10.33], [-1.65, -0.95, 13.65], [-1.65, 6.67, 15.31], [-1.65, -0.95, 16.98], [-1.65, 6.67, 20.19], [-1.65, -0.95, 21.86], [-1.65, 6.67, 23.52], [-1.66, -0.94, 26.83], [-1.65, 6.69, 28.49], [-1.64, -0.92, 30.16], [-2.74, -0.93, 53.26], [-1.64, 6.69, 53.47], [-1.64, 6.69, 51.74], [-5.48, 4.51, 51.15], [-3.26, 6.35, 51.15], [-2.79, 3.5, 51.15], [-3.84, 4.79, 50.65], [-2.74, -0.93, 48.9], [-3.84, 4.79, 48.9], [-3.84, 4.79, 47.15], [-4.35, 3.21, 46.66], [-3.31, -2.56, 46.65], [-2.23, 5.14, 46.65], [-1.64, 6.69, 46.15], [-2.74, -0.93, 44.41], [-1.64, 6.7, 44.41], [-1.64, 6.69, 42.66], [-5.48, 4.52, 42.16], [-3.26, 6.34, 42.16], [-2.79, 3.51, 42.16], [-3.84, 4.79, 41.66], [-2.74, -0.93, 39.91], [-3.84, 4.79, 39.91], [-3.84, 4.79, 38.16], [-4.35, 3.21, 37.66], [-3.31, -2.56, 37.66], [-2.23, 5.14, 37.66], [-1.64, 6.69, 37.14], [-2.73, -0.93, 35.38], [-1.64, 6.69, 35.39], [-1.64, 6.69, 33.62], [-5.48, 4.5, 33.3], [-3.26, 6.31, 33.15], [-2.8, 3.51, 33.13], [-3.88, 4.78, 32.84], [-6.04, 2.88, 53.26], [-3.29, 1.93, 53.47], [-3.29, 1.93, 51.74], [-7.13, -0.25, 51.15], [-4.91, 1.58, 51.15], [-4.44, -1.26, 51.15], [-5.49, 0.03, 50.65], [-6.04, 2.88, 48.9], [-5.49, 0.03, 48.9], [-5.49, 0.03, 47.15], [-6.0, -1.55, 46.66], [-6.61, 1.25, 46.65], [-3.88, 0.38, 46.65], [-3.29, 1.93, 46.15], [-6.04, 2.88, 44.41], [-3.29, 1.93, 44.41], [-3.29, 1.93, 42.66], [-7.13, -0.25, 42.16], [-4.91, 1.58, 42.16], [-4.44, -1.25, 42.16], [-5.49, 0.03, 41.66], [-6.04, 2.88, 39.91], [-5.49, 0.03, 39.91], [-5.49, 0.03, 38.16], [-6.0, -1.55, 37.66], [-6.61, 1.25, 37.66], [-3.88, 0.38, 37.66], [-3.29, 1.93, 37.14], [-6.05, 2.87, 35.38], [-3.29, 1.93, 35.39], [-3.29, 1.93, 33.62], [-7.1, -0.24, 33.15], [-4.91, 1.56, 33.13], [-4.42, -1.25, 33.29], [-5.46, -0.0, 32.84], [-1.09, 3.84, 53.26], [-4.94, -2.83, 53.47], [-4.94, -2.83, 51.74], [-2.19, 0.7, 51.15], [-6.56, -3.18, 51.15], [-7.74, 2.55, 51.15], [-0.54, 0.98, 50.65], [-1.09, 3.84, 48.9], [-0.54, 0.98, 48.9], [-0.54, 0.98, 47.15], [-1.05, -0.6, 46.66], [-1.66, 2.2, 46.65], [-5.52, -4.38, 46.65], [-4.94, -2.83, 46.15], [-1.09, 3.84, 44.41], [-4.94, -2.83, 44.41], [-4.94, -2.83, 42.66], [-2.18, 0.71, 42.16], [-6.56, -3.18, 42.16], [-7.74, 2.56, 42.16], [-0.54, 0.98, 41.66], [-1.09, 3.84, 39.91], [-0.54, 0.98, 39.91], [-0.54, 0.98, 38.16], [-1.05, -0.6, 37.66], [-1.66, 2.2, 37.66], [-5.52, -4.38, 37.66], [-4.94, -2.83, 37.18], [-1.09, 3.85, 35.38], [-4.95, -2.83, 35.45], [-4.94, -2.83, 33.72], [-2.17, 0.72, 33.14], [-6.57, -3.17, 33.29], [-7.76, 2.57, 33.15], [-0.53, 1.02, 32.84]], "relaxed_positions_A": [[-3.29, -1.91, 7.01], [-4.95, -0.96, 8.67], [-3.3, -1.91, 10.33], [-4.95, -0.95, 13.65], [-3.3, -1.9, 15.31], [-4.95, -0.95, 16.98], [-3.3, -1.9, 20.19], [-4.95, -0.95, 21.86], [-3.3, -1.9, 23.52], [-4.96, -0.94, 26.81], [-3.29, -1.88, 28.48], [-4.97, -0.91, 30.12], [-4.94, 0.95, 7.01], [-6.59, 1.9, 8.67], [-4.95, 0.95, 10.33], [-6.6, 1.9, 13.65], [-4.95, 0.95, 15.31], [-6.6, 1.9, 16.98], [-4.95, 0.95, 20.19], [-6.6, 1.9, 21.86], [-4.95, 0.95, 23.52], [-6.61, 1.93, 26.79], [-4.96, 0.98, 28.45], [-6.6, 1.91, 30.14], [-1.64, 0.95, 7.01], [-3.3, 1.9, 8.67], [-1.65, 0.95, 10.33], [-3.3, 1.9, 13.65], [-1.65, 0.95, 15.31], [-3.3, 1.9, 16.98], [-1.65, 0.95, 20.19], [-3.3, 1.9, 21.86], [-1.65, 0.95, 23.52], [-3.3, 1.92, 26.77], [-1.66, 0.95, 28.45], [-3.3, 1.92, 30.11], [-3.29, 3.8, 7.01], [-4.95, 4.76, 8.67], [-3.3, 3.8, 10.33], [-4.95, 4.76, 13.65], [-3.3, 3.81, 15.31], [-4.95, 4.76, 16.98], [-3.3, 3.81, 20.19], [-4.95, 4.76, 21.86], [-3.3, 3.81, 23.52], [-4.95, 4.78, 26.81], [-3.28, 3.82, 28.45], [-4.92, 4.78, 30.12], [-6.59, 3.8, 7.01], [-6.59, -3.82, 8.67], [-6.59, 3.8, 10.33], [-6.6, -3.81, 13.65], [-6.6, 3.81, 15.31], [-6.6, -3.81, 16.98], [-6.6, 3.81, 20.19], [-6.6, -3.81, 21.86], [-6.6, 3.81, 23.52], [-6.59, -3.8, 26.81], [-6.6, 3.81, 28.48], [-6.62, -3.82, 30.12], [-6.59, -1.91, 7.01], [-1.65, 4.76, 8.67], [-6.59, -1.91, 10.33], [-1.65, 4.76, 13.65], [-6.6, -1.9, 15.31], [-1.65, 4.76, 16.98], [-6.6, -1.9, 20.19], [-1.65, 4.76, 21.86], [-6.6, -1.9, 23.52], [-1.64, 4.78, 26.79], [-6.62, -1.89, 28.48], [-1.66, 4.78, 30.14], [-1.64, 6.66, 7.01], [-1.65, -0.96, 8.67], [-1.65, 6.66, 10.33], [-1.65, -0.95, 13.65], [-1.65, 6.67, 15.31], [-1.65, -0.95, 16.98], [-1.65, 6.67, 20.19], [-1.65, -0.95, 21.86], [-1.65, 6.67, 23.52], [-1.66, -0.95, 26.79], [-1.65, 6.68, 28.46], [-1.65, -0.93, 30.14], [-2.74, -0.93, 53.25], [-1.64, 6.69, 53.47], [-1.64, 6.69, 51.73], [-5.48, 4.51, 51.14], [-3.26, 6.34, 51.15], [-2.79, 3.5, 51.14], [-3.84, 4.79, 50.64], [-2.74, -0.93, 48.9], [-3.84, 4.79, 48.9], [-3.84, 4.79, 47.15], [-4.35, 3.21, 46.65], [-3.31, -2.56, 46.65], [-2.23, 5.14, 46.65], [-1.64, 6.69, 46.15], [-2.74, -0.93, 44.4], [-1.64, 6.69, 44.4], [-1.64, 6.69, 42.65], [-5.48, 4.51, 42.15], [-3.26, 6.34, 42.15], [-2.79, 3.51, 42.15], [-3.84, 4.79, 41.65], [-2.74, -0.93, 39.9], [-3.84, 4.79, 39.9], [-3.84, 4.79, 38.15], [-4.35, 3.21, 37.65], [-3.31, -2.56, 37.65], [-2.23, 5.14, 37.65], [-1.64, 6.69, 37.14], [-2.73, -0.93, 35.4], [-1.64, 6.69, 35.38], [-1.64, 6.69, 33.6], [-5.48, 4.5, 33.28], [-3.26, 6.32, 33.14], [-2.8, 3.51, 33.12], [-3.88, 4.78, 32.87], [-6.04, 2.88, 53.25], [-3.29, 1.93, 53.47], [-3.29, 1.93, 51.73], [-7.13, -0.25, 51.14], [-4.91, 1.58, 51.15], [-4.44, -1.26, 51.14], [-5.49, 0.02, 50.64], [-6.04, 2.88, 48.9], [-5.49, 0.03, 48.9], [-5.49, 0.03, 47.15], [-6.0, -1.55, 46.65], [-6.61, 1.25, 46.65], [-3.88, 0.38, 46.65], [-3.29, 1.93, 46.15], [-6.04, 2.88, 44.4], [-3.29, 1.93, 44.4], [-3.29, 1.93, 42.65], [-7.13, -0.25, 42.15], [-4.91, 1.58, 42.15], [-4.44, -1.25, 42.15], [-5.49, 0.03, 41.65], [-6.04, 2.88, 39.9], [-5.49, 0.03, 39.9], [-5.49, 0.03, 38.15], [-6.0, -1.55, 37.65], [-6.61, 1.25, 37.65], [-3.88, 0.38, 37.65], [-3.29, 1.93, 37.14], [-6.05, 2.88, 35.4], [-3.29, 1.93, 35.38], [-3.29, 1.93, 33.6], [-7.11, -0.24, 33.14], [-4.91, 1.56, 33.12], [-4.42, -1.25, 33.28], [-5.47, -0.0, 32.87], [-1.09, 3.83, 53.25], [-4.94, -2.83, 53.47], [-4.94, -2.83, 51.73], [-2.19, 0.7, 51.14], [-6.56, -3.18, 51.15], [-7.74, 2.55, 51.14], [-0.54, 0.98, 50.64], [-1.09, 3.83, 48.9], [-0.54, 0.98, 48.9], [-0.54, 0.98, 47.15], [-1.05, -0.6, 46.65], [-1.66, 2.2, 46.65], [-5.52, -4.38, 46.65], [-4.94, -2.83, 46.15], [-1.09, 3.83, 44.4], [-4.94, -2.83, 44.4], [-4.94, -2.83, 42.65], [-2.18, 0.7, 42.15], [-6.56, -3.18, 42.15], [-7.74, 2.56, 42.15], [-0.54, 0.98, 41.65], [-1.09, 3.83, 39.9], [-0.54, 0.98, 39.9], [-0.54, 0.98, 38.15], [-1.05, -0.6, 37.65], [-1.66, 2.2, 37.65], [-5.52, -4.38, 37.65], [-4.94, -2.83, 37.17], [-1.1, 3.84, 35.4], [-4.95, -2.83, 35.45], [-4.94, -2.83, 33.71], [-2.17, 0.72, 33.12], [-6.57, -3.17, 33.28], [-7.75, 2.57, 33.14], [-0.53, 1.01, 32.87]], "largest_force_eV_per_A": 0.061}, "notes_on_the_results": {"warnings": ["In the slab of BaAl₂O₄, the elements' potentials have shifted from the bulk's by amounts that differ by 0.25 eV, and their mean places its edges."]}, "run_times": ["structure search with the learned potential PET-MAD and D3 (189 atoms): 326 s on 16 vCPUs (AMD EPYC).", "r²SCAN+rVV10 potentials and edges of a bulk crystal in our DFT code, 2 runs (6 to 14 atoms): 6 s each on 16 vCPUs (AMD EPYC).", "HSE06 band edges of a bulk crystal in our DFT code, 2 runs (6 to 14 atoms): 11 to 15 s each on 16 vCPUs (AMD EPYC).", "r²SCAN+rVV10 relaxation of a slab in our DFT code, 5 runs (84 to 189 atoms): 50 to 693 s each on 16 vCPUs (AMD EPYC).", "r²SCAN+rVV10 single point of a slab in our DFT code, 5 runs (84 to 189 atoms): 76 to 1,264 s each on 16 vCPUs (AMD EPYC, Intel Xeon)."]}